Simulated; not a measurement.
{"formula": "La4Pd12Cu", "space_group": "Im-3m", "property": "plasma frequency and Fermi velocity", "method": {"name": "r²SCAN", "program": "The DFT code and BoltzTraP2 26.3.1", "known_error": "In our tests on 28 metals, its plasma frequencies missed the measured ones by 13% in the median and were mostly too high, most of all in the magnets Fe and FeSn, at 1.7 and 2.6 times the measured."}, "notes": ["BoltzTraP2 interpolated the bands from 444 irreducible k-points. The sums over the Fermi surface are at 300 K, without spin–orbit coupling. The plasma frequency is Drude's, unscreened. All electrons are taken to have one mean free path λ, which isn't calculated. Correlations that make electrons heavier are left out."], "structure": {"cell": {"a": 8.569}, "sites": [["La", "8c", 0.25, 0.25, 0.25], ["Pd", "12d", 0.25, 0, 0.5], ["Pd", "12e", 0.2887, 0, 0], ["Cu", "2a", 0, 0, 0]], "relaxed_in": "r²SCAN", "starting_structure": "a guess, made by putting other elements into another crystal's structure, and relaxing or resizing it with learned potentials"}, "values": {"plasma_frequency_eV": 3.71, "rms_fermi_velocity_1e5_m_per_s": 7.17, "resistivity_times_mean_free_path_1e-16_ohm_m2": 26.2}, "ground_state": {"method": "r²SCAN", "program": "dft", "energy_above_hull_meV_per_atom": 0, "magnetic_order": "none"}, "notes_on_the_results": {"notes": ["On their own k-mesh, these sums have 0.19 states per eV and atom at the Fermi level."]}, "run_times": {"this_property": ["r²SCAN single point with band energies (17 atoms, 6×6×6 k-mesh, bands at 20 k-points): 22 s on 4 vCPUs (AMD EPYC).", "r²SCAN single point with band energies, 8 runs (17 atoms, 6×6×6 k-mesh): from 11 s (bands at 35 k-points) to 75 s (bands at 320 k-points) on 16 vCPUs, summing to 4.8 min.", "BoltzTraP2, band interpolation and Boltzmann transport, 5 runs (17 atoms, 4 bands): from 5 s (35 irreducible k-points) to 7 s (444 irreducible k-points) on 4 vCPUs (Intel Xeon), summing to 29 s.", "Together these used 80 vCPU-minutes."]}}